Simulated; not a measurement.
{"formula": "NaSmCl4", "space_group": "P-1", "property": "orbital make-up of the electronic states", "method": {"name": "r²SCAN+rVV10, with Löwdin's projections of the states", "program": "our DFT code", "known_error": "In our tests on 61 crystals, our DFT code and VASP agreed within 0.05 eV on a centre and 1 point on a share nine times in ten, but another choice of orbitals often changes a share by 10 to 60% of itself, and typically moves a centre by 0.1 eV, or by 0.3 for an early metal's d and 0.7 for a metal's p."}, "notes": ["Our DFT code projects the states on free atoms' orbitals, made orthogonal by Löwdin's method, and our own script averages over energy, so counts and shares are approximate.", "A shell's centre is the mean energy of the middle 80% of its filled states, over all its element's atoms, and its marks are the means around their 10% and 90% points. Its count includes its share of the bonds, so a formally empty shell has one too.", "Energies are from the valence-band top, and states are counted down to −17 eV. A shell may have gaps between its marks, so its centre is a mean and needn't be a level. Weight in a distant band can pull a mark far out, and the centre too.", "The shares of the highest filled and the lowest empty state are means over any states that are degenerate with them. Those within 0.3 eV can differ, since a flatter band nearby can outweigh that state.", "The rest of the states lies in shells that aren't named, such as most elements' outer s, or in no orbital, as between the atoms. Most metals' empty p shells aren't projected on, so their neighbours' counts and shares take in part of that weight.", "The d shell of Sm is wide enough to take in part of the neighbours' states, so its weight in the filled states can be too high.", "The remaining notes are on the crystal's structure and ground state.", "Sm is calculated as trivalent, with its 4f electrons held in the core, so their moment and levels are left out. Its PAW file is pslibrary's, regenerated with an added f projector that was set by agreement with VASP.", "Sm's empty 4f level may really lie below the conduction band, and narrow the gap.", "The gap in r²SCAN+rVV10 is usually too narrow, unless a real 4f level lies inside it."], "caution": "The crystal's structure or ground state is in some doubt; see the notes after the results.", "values": {"filled_shells": {"Sm 5d": {"electrons_per_atom": 1.6, "centre_eV": null, "lower_mark_eV": null, "upper_mark_eV": -0.8}, "Cl 3p": {"electrons_per_atom": 5.5, "centre_eV": -1.29, "lower_mark_eV": -2.6, "upper_mark_eV": -0.2}}, "shares_within_0.3_eV_of_the_valence_band_top_percent": {"Cl 3p": 98, "Sm 5d": 1, "the rest": 1}, "shares_within_0.3_eV_of_the_conduction_band_bottom_percent": {"Sm 5d": 82, "Cl 3p": 9, "the rest": 9}, "shares_of_the_highest_filled_state_percent": {"Cl 3p": 99, "the rest": 1}, "shares_of_the_lowest_empty_state_percent": {"Sm 5d": 80, "Cl 3p": 8, "the rest": 12}}, "structure": {"cell": {"a": 6.55, "b": 6.718, "c": 6.965, "alpha": 89.89, "beta": 88.66, "gamma": 80.46}, "sites": [["Na", "2i", 0.2237, 0.1902, 0.0432], ["Sm", "2i", 0.2115, 0.7027, 0.4427], ["Cl", "2i", 0.06, 0.4963, 0.7521], ["Cl", "2i", 0.0841, 0.9949, 0.7202], ["Cl", "2i", 0.4001, 0.7847, 0.1213], ["Cl", "2i", 0.4189, 0.3022, 0.3838]], "relaxed_in": "r²SCAN+rVV10", "starting_structure": "a guess, made by putting other elements into another crystal's structure, and relaxing or resizing it with learned potentials"}, "ground_state": {"method": "r²SCAN+rVV10", "program": "our DFT code", "energy_above_hull_meV_per_atom": 24, "magnetic_order_without_4f_moments": "none"}, "notes_on_the_results": {"notes": ["Part of Sm 5d lies far down, among the s bands, which pull its lower mark down to −13.4 eV, and can pull its centre too, which comes out at −3.32 eV, so neither is given as a value.", "The remaining notes are on the crystal's structure and ground state.", "Learned potentials relaxed some other structures of this formula and put them higher, and DFT didn't calculate them, so one may still be lower."]}, "run_times": {"this_property": ["Our DFT code, r²SCAN+rVV10 single point with density of states (12 atoms, 4×4×4 k-mesh, 648-point k-mesh for the density of states): 77 s on 16 vCPUs (Intel Xeon)."]}}